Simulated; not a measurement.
{"series": "Ir clusters on Si(100)-(2×1), with one Cl on each dimer atom", "what_changes": "the number of atoms", "about": "These values are gathered from the members' own records, and the series may have further members that aren't given here. A pair of members is compared in the methods that have both. The methods disagree on it if two put it in opposite orders, each by more than any stated margin, and it's otherwise too close to tell if one is within that margin. Signs are counted likewise. A percentage is null where the mean size is within the margin. Agreement between methods doesn't show that they're right.", "quantities": [{"quantity": "energy per atom over the bulk metal, in eV", "methods_and_checks": ["Slab DFT in our DFT code, on the lowest flat and heaped clusters that a search with learned potentials and DFT found. Each semilocal method relaxed those, and any hybrid's or VASP's values are single points. A positive binding is a gain. One that breaks or much stretches a bond of the slab counts as reacted, and is used only where no other was found, or where most clusters react. A cluster is heaped if an atom sits on top of others, or stands over 1.2 Å above one and clearly further from the slab, so an upright one counts. Any other is called flat, and can be tilted, puckered or even three-dimensional. Either may be a saddle. This method missed our own marks against measurements. In r²SCAN+rVV10, dimers' binding on metals had a median error of 47% (0.09 eV; always guessing the measured median gives 34%), too strong in 6 of 14, with the right sign in 10 of 11 changes over 0.1 eV. Lone atoms' binding, nearly all on metals, had a median error of 26% (0.53 eV; always guessing the measured median gives 15%), too strong in 21 of 26, with the right sign in 48 of 62 changes over 0.1 eV. Whether the flat cluster of six is the lower gave the observed wetting in 50 of 59 pairs, and wrongly said 'wets' in 9 and 'does not wet' in 0, while guessing that metals alone are wetted gets 50. No nitride, silica or passivated face was among these. The search can miss a form's lowest cluster, and the slab, its mesh or a sheet's cell can be too small. A search of twice the effort from another seed, on 25 random pairs whose surface mostly stays intact, ended over 0.1 eV lower for 8 of 129 structures and as much higher for 1 (by at most 1.2 eV, or 11% of that one's binding against free atoms). It found 6 forms that the first hadn't, and missed 3. With a denser mesh (and a metal one layer thicker) or a wider sheet, the binding per atom of 12 clusters of four against free atoms moved by at most 0.09 eV (2%). Heaped less flat moved by at most 0.11 eV (10% of its mean size), but for one case whose new search missed the lowest heap, by 2.0 eV."], "members": [{"member": "2 atoms", "note": "The cluster that the energies use lies wholly beneath the slab's top layer, so they say nothing of how the metal binds to this surface or wets it. The surface reacts, and a lower structure may well have been missed.", "r²SCAN+rVV10": 0.9, "PBEsol": 0.62, "rev-vdW-DF2": 0.92}, {"member": "3 atoms", "note": "The cluster that the energies use lies wholly beneath the slab's top layer, so they say nothing of how the metal binds to this surface or wets it. The surface reacts, and a lower structure may well have been missed.", "r²SCAN+rVV10": 0.77, "PBEsol": 0.54, "rev-vdW-DF2": 0.79}], "agreement": {"margin": 0.04, "all methods": {"on_each_member's_sign": {"agree": 2, "disagree": 0}, "on_each_pair's_order": {"agree": 1, "disagree": 0}}, "PBEsol against r²SCAN+rVV10": {"on_each_member's_sign": {"agree": 2, "disagree": 0}, "on_each_pair's_order": {"agree": 1, "disagree": 0}, "mean_difference": -0.255, "mean_absolute_difference_as_percent_of_the_mean_size": 30.5, "mean_absolute_difference_in_changes_between_members_as_percent_of_their_mean_size": 38.5}, "rev-vdW-DF2 against r²SCAN+rVV10": {"on_each_member's_sign": {"agree": 2, "disagree": 0}, "on_each_pair's_order": {"agree": 1, "disagree": 0}, "mean_difference": 0.02, "mean_absolute_difference_as_percent_of_the_mean_size": 2.4, "mean_absolute_difference_in_changes_between_members_as_percent_of_their_mean_size": 0.0}}}]}